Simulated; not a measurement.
{"formula": "TiFe4Si3", "space_group": "P4/mmm", "property": "lattice thermal conductivity", "of": {"temperature_K": 600}, "method": {"name": "the phonons' Boltzmann equation with three-phonon, four-phonon and isotope scattering, and wave-like tunnelling between branches, on forces from r²SCAN", "program": "The DFT code, phono3py 4.13 and FourPhonon 1.3, with our own scripts for the force constants", "known_error": "In our test of r²SCAN near 300 K on 44 crystals that are bonded in three dimensions, it lay typically 13% above single crystals' measured values and 50% above polycrystals', and one in ten was off by a factor of 2."}, "notes": ["The conductivity is a mean over directions, for the perfect lattice as it is at 0 K, whether or not that survives to this temperature.", "The force constants were fitted to the forces in 90 randomly displaced supercells, without the long-range forces of Born charges, for which the crystal's gap in r²SCAN is too narrow.", "The strongest bonds set the cubic forces' share, which says little of a loosely held atom.", "The carriers' medians are weighted by the heat that each mode carries, and that of the free path needn't be the product of the other two. These medians follow whichever modes still carry the heat, so more scattering can raise them.", "Branches are counted from the lowest at each wavevector.", "The phonons' mesh has 1,521 wavevectors, and a listed mode's share of the heat is that of all its equivalent wavevectors together. The modes nearest Γ also stand for the longer waves that the mesh misses, so their shares, and those of the lowest frequencies, depend on the mesh.", "Tunnelling between branches is in the conductivity, and is left out of the shares of the heat and of the medians.", "The grains' walls are taken to scatter every phonon. The values by axis within one grain include tunnelling.", "The crystal is taken as perfectly ordered, and any mixing of its elements on one kind of site, as in a solid solution, would usually lower the conductivity, and greatly if their masses differ widely.", "An element's sites are numbered in the order in which the structure lists them.", "Wavevectors q are in the reciprocal axes of the conventional cell.", "The remaining notes are on the crystal's structure and ground state.", "In an intermetallic compound, boride, carbide or silicide of a transition metal, the gap in r²SCAN can be too wide as well as too narrow."], "structure": {"cell": {"a": 3.924, "c": 5.552}, "sites": [["Ti", "1a", 0, 0, 0], ["Fe", "4i", 0, 0.5, 0.2594], ["Si", "1b", 0, 0, 0.5], ["Si", "1c", 0.5, 0.5, 0], ["Si", "1d", 0.5, 0.5, 0.5]], "relaxed_in": "r²SCAN", "starting_structure": "a guess, made by putting other elements into another crystal's structure, and relaxing or resizing it with learned potentials"}, "values": {"conductivity_W_per_m_K": 20, "conductivity_by_axis_W_per_m_K": {"a": 21, "b": 21, "c": 19}, "isotopically_pure_conductivity_W_per_m_K": 21, "conductivity_in_100_nm_grains_W_per_m_K": 17, "conductivity_by_axis_within_one_100_nm_grain_W_per_m_K": {"a": 17, "b": 17, "c": 16}, "frequency_below_which_heat_is_carried_in_100_nm_grains_cm-1": {"50%": 216, "90%": 333}, "percent_of_heat_by_the_lowest_three_branches_in_100_nm_grains": 47, "lattice_thermal_diffusivity_mm2_per_s": 5.5, "isochoric_heat_capacity_MJ_per_m3_K": 3.69, "heat_carriers": {"median_free_path_nm": 15, "median_speed_km_per_s": 3.8, "median_lifetime_ps": 4.8, "percent_of_heat_capacity_that_carries_half_the_heat": 6.3}, "frequency_below_which_heat_is_carried_cm-1": {"50%": 208, "90%": 325}, "percent_of_heat_by_frequency_cm-1": {"0 to 50": 4, "50 to 100": 11, "100 to 150": 10, "150 to 200": 21, "200 to 250": 23, "250 to 300": 15, "300 to 350": 10, "350 to 400": 3, "over 400": 3}, "percent_of_heat_by_branch": {"1": 12, "2": 18, "3": 23, "4": 8, "5": 9, "6": 4, "7 to 24": 28}, "modes_that_carry_the_most_heat": [{"branch": 3, "at": "q = (1/13, 0, 0)", "equivalent_wavevectors": 4, "frequency_cm-1": 54, "speed_km_per_s": 8.2, "lifetime_ps": 23, "percent_of_heat": 1.8}, {"branch": 3, "at": "q = (1/13, 0, 1/9)", "equivalent_wavevectors": 8, "frequency_cm-1": 76, "speed_km_per_s": 8.0, "lifetime_ps": 8.8, "percent_of_heat": 1.1}, {"branch": 3, "at": "q = (0, 0, 1/9)", "equivalent_wavevectors": 2, "frequency_cm-1": 55, "speed_km_per_s": 8.2, "lifetime_ps": 27, "percent_of_heat": 1.1}, {"branch": 2, "at": "q = (1/13, 0, 0)", "equivalent_wavevectors": 4, "frequency_cm-1": 34, "speed_km_per_s": 5.1, "lifetime_ps": 34, "percent_of_heat": 1.0}, {"branch": 1, "at": "q = (1/13, 0, 1/9)", "equivalent_wavevectors": 8, "frequency_cm-1": 46, "speed_km_per_s": 4.9, "lifetime_ps": 20, "percent_of_heat": 1.0}, {"branch": 3, "at": "q = (1/13, 1/13, 0)", "equivalent_wavevectors": 4, "frequency_cm-1": 78, "speed_km_per_s": 8.3, "lifetime_ps": 13, "percent_of_heat": 0.9}, {"branch": 3, "at": "q = (3/13, 2/13, 1/9)", "equivalent_wavevectors": 16, "frequency_cm-1": 193, "speed_km_per_s": 6.8, "lifetime_ps": 6.8, "percent_of_heat": 0.9}, {"branch": 3, "at": "q = (1/13, 1/13, 1/9)", "equivalent_wavevectors": 8, "frequency_cm-1": 94, "speed_km_per_s": 8.0, "lifetime_ps": 6.4, "percent_of_heat": 0.8}], "heat_capacity_weighted_anharmonic_linewidth_percent_of_frequency": 0.64, "cubic_forces_at_classical_thermal_displacements_percent_of_harmonic": 14, "four_phonon_percent_of_heat_carrying_phonons_scattering": 15, "tunnelling_percent_of_conductivity": 2}, "ground_state": {"method": "r²SCAN", "program": "dft", "energy_above_hull_meV_per_atom": 0, "magnetic_order": "none"}, "notes_on_the_results": {"notes": ["The conductivity would be 22% higher without four-phonon scattering, and unchanged in the relaxation-time approximation.", "Our own correction for the longest sound waves, which phono3py's mesh samples poorly, gives 4% of the conductivity.", "By the fitted force constants, the lowest optical mode at Γ is 215 cm⁻¹, moving the atoms mostly perpendicular to c, with 100% of its kinetic energy on Fe; and the lowest mode of the waves that double the cell, at Z, is 131 cm⁻¹, moving the atoms mostly perpendicular to c, with 68% of its kinetic energy on Fe, 20% on Ti and 12% on Si (12% on Si2). A mode can be low because its atoms are heavy, so these shares needn't show which atom is held most loosely.", "A separate calculation of its harmonic spectrum, by frozen waves, found no imaginary mode at its own wavevectors."]}, "run_times": {"this_property": ["Drawing of randomly displaced supercells: 1 s on 4 vCPUs (AMD EPYC).", "r²SCAN single point, 94 runs: from 12 s (24 atoms, 75 k-points) to 47 s (40 atoms, 100 k-points) on 16 vCPUs (AMD EPYC), summing to 36 min.", "phono3py and FourPhonon, phonon Boltzmann transport with three-phonon scattering and randomly sampled four-phonon processes, after a fit of force constants to given forces (8 atoms, 1,521 three-phonon q-points): 5.4 min on 16 vCPUs (Intel Xeon).", "Together these used 11 vCPU-hours."]}}